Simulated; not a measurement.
{"title": "K dissolved in Ti₂AlC", "series": ["Guests in Ti₂AlC, on the Al site", "Guests in Ti₂AlC, on the Ti site", "K in conducting carbides, on a metal's site"], "method": "Plane-wave PAW DFT in our DFT code, in a neutral periodic cell of the ideal crystal, of fixed size, at 0 K, with no zero-point energy or spin–orbit coupling. The learned potential PET-OMat-S 1.0 proposed starting structures, and gives none of the values. r²SCAN relaxed them with quicker settings: a 2×2×2 k-mesh, a smearing of 0.2 eV, coarser grids, larger cores for a host's late metals, and plane waves that fade out around 390 eV. r²SCAN's energies are single points at those structures, on a 6×6×5 mesh (interpolated from a coarser one) with that cutoff at 390 eV and a search for lower electronic and magnetic states, and are extrapolated from a smearing of 0.1 eV to none. PBEsol, RPBE and optB86b-vdW gave single points on the coarse mesh, with spin only where r²SCAN has moments and with those structures stretched to each one's own lattice, and take r²SCAN's correction for the mesh.", "definitions": "A solution energy is that of putting one guest atom in the crystal, and is positive where that costs energy. The guest comes from body-centred cubic K. A removed host atom joins its own pure element (hexagonal close-packed Ti; face-centred cubic Al; diamond), so energies for different sites aren't for one equilibrium. A relaxation volume is by how much the defect would swell the crystal at a fixed shape (which the bulk modulus also assumes), from the cell's pressure. The strain energy is roughly what that swelling would take off the solution energy, and hasn't been taken off.", "known_errors": "These solution energies haven't been checked against measurements. In tests, a final mesh 1.6 times as dense moved 9 solution energies by 0.03 eV on average (0.9% of their size, and 0.06 eV at most). Cells of twice the size moved 15 solution energies by 0.05 eV on average (1.4% of their size, and 0.19 eV at most). VASP in our DFT code's place moved 9 solution energies by 0.01 eV on average (0.3% of their size, and 0.03 eV at most).", "host": {"name": "Ti₂AlC", "structure": "layered MAX phase", "space_group": "P6_3/mmc (194)", "r²SCAN lattice constants, Å": [3.055, 3.055, 13.717], "r²SCAN bulk modulus, GPa": 147, "supercell": "128 sites, at least 12.22 Å from their images", "formation energy, eV per atom": {"r²SCAN": -0.83, "PBEsol": -0.77, "RPBE": -0.74, "optB86b-vdW": -0.77}, "r²SCAN mean Bader charges, e": {"Ti": 1.45, "Al": -0.82, "C": -2.07}}, "sites": {"on the Ti site": {"solution energy, eV": {"against pure Ti": {"r²SCAN": 6.27, "PBEsol": 6.43, "RPBE": 6.28, "optB86b-vdW": 6.08}}, "agreement": "r²SCAN, PBEsol, RPBE and optB86b-vdW put it from 6.08 to 6.43 eV, a spread of 6% of r²SCAN's value.", "in r²SCAN": {"guest's nearest atoms' distances, Å": {"C": [2.77, 2.77, 2.77], "Al": [2.93, 2.93, 2.93], "Ti": [3.23, 3.23, 3.23, 3.23, 3.23, 3.23, 3.57, 3.58, 3.58]}, "guest's Bader charge, e": 0.59, "guest's Bader volume, Å³": 15.7, "guest's moment, μB": 0.0, "relaxation volume, Å³": 16.2, "those distances in the perfect crystal, Å": {"C": [2.1, 2.1, 2.1]}, "guest's distance from the site, Å": 0.9, "largest move of a host atom, Å": 0.77, "strain energy of the fixed cell, eV": 0.07, "atoms around the guest (x y z from it, Å)": "C -1.60 -0.92 2.07; C 1.60 -0.92 2.07; C 0.00 1.85 2.07; Al 2.19 1.26 -1.47; Al -2.19 1.26 -1.47; Al 0.00 -2.53 -1.47; Ti 1.53 2.69 0.92; Ti -1.53 2.69 0.92; Ti 3.10 -0.02 0.92; Ti -1.56 -2.68 0.92; Ti 1.56 -2.68 0.92; Ti -3.10 -0.02 0.92"}}, "on the Al site": {"solution energy, eV": {"against pure Al": {"r²SCAN": 4.39, "PBEsol": 4.13, "RPBE": 4.38, "optB86b-vdW": 4.05}}, "agreement": "r²SCAN, PBEsol, RPBE and optB86b-vdW put it from 4.05 to 4.39 eV, a spread of 8% of r²SCAN's value.", "in r²SCAN": {"guest's nearest atoms' distances, Å": {"Ti": [2.97, 2.97, 2.98, 2.98, 2.98, 2.98], "Al": [3.21, 3.21, 3.21, 3.21, 3.21, 3.22], "C": [3.83, 3.84, 3.84, 3.84, 3.84, 3.84]}, "guest's Bader charge, e": 0.44, "guest's Bader volume, Å³": 16.4, "guest's moment, μB": 0.0, "relaxation volume, Å³": 11.8, "those distances in the perfect crystal, Å": {"Ti": [2.89, 2.89, 2.89, 2.89, 2.89, 2.89], "Al": [3.05, 3.05, 3.05, 3.05, 3.05, 3.05]}, "guest's distance from the site, Å": 0.01, "largest move of a host atom, Å": 0.17, "strain energy of the fixed cell, eV": 0.04, "atoms around the guest (x y z from it, Å)": "Ti -1.60 -0.92 2.32; Ti 1.61 -0.92 2.32; Ti -1.60 -0.92 -2.33; Ti 1.61 -0.92 -2.33; Ti 0.00 1.87 2.32; Ti 0.00 1.86 -2.33; Al -3.21 -0.04 0.00; Al -1.65 -2.76 0.00; Al 1.65 -2.76 0.00; Al 3.21 -0.04 0.00; Al -1.56 2.81 0.00; Al 1.56 2.81 0.00"}}}, "run_times": ["r²SCAN relaxation of the perfect supercell, in our DFT code (128 atoms): 74 s on 16 vCPUs (AMD EPYC).", "r²SCAN single points at the full cutoff, on the fine mesh with a search for lower electronic states, and on the coarse mesh, in our DFT code (128 atoms): 352 s on 32 vCPUs (AMD EPYC).", "single points in PBEsol, RPBE, optB86b-vdW, in our DFT code (128 atoms): 175 s on 8 vCPUs (AMD EPYC).", "relaxations of a reference crystal or molecule in each functional, in our DFT code, 10 runs (1 to 8 atoms): 4 to 49 s each on 8 vCPUs (AMD EPYC, Intel Xeon).", "a search for single sites' forms with the learned potential PET-OMat-S 1.0, which only proposes structures, 2 runs (128 atoms): 78 to 79 s each on 4 vCPUs (AMD EPYC).", "r²SCAN relaxations of one site, in our DFT code, 2 runs (128 atoms): 117 to 162 s each on 8 vCPUs (AMD EPYC 9755).", "r²SCAN single points at the full cutoff, on the fine mesh with a search for lower electronic states, and on the coarse mesh, in our DFT code, 2 runs (128 atoms): 32 to 45 s each on one H100.", "single points in PBEsol, RPBE, optB86b-vdW, in our DFT code, 2 runs (128 atoms): 10 to 19 s each on one H100."]}